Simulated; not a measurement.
{"formula": "Nb15MoO41", "space_group": "C2", "property": "magnetic ground state among collinear orders", "method": {"name": "r²SCAN", "program": "dft", "known_error": "On oxides and halides that come out as metals without a U in our tests, it told rightly whether a magnet has a net moment or is an antiferromagnet in 25 of 44, and gave moments to 32 of 38 that have no magnetic order. Its competing phases and elements may have used one too. Put on one zero, their energies agreed within 0.13 meV per atom in nine of ten, but about one magnetic run in fifty ended in another state."}, "notes": ["The moments are spins alone, and a site's is that within a sphere whose radius is about 0.4 of its atom's shortest bond.", "A label such as O1 counts that element's sites, in the structure's order.", "Without a U, r²SCAN can turn an insulating oxide or halide with moments into a metal.", "r²SCAN can give a metal moments that are too large, or that the real one lacks, and can choose the wrong order."], "caution": "Some of these results are doubtful; see the notes after them.", "structure": {"cell": {"a": 22.409, "b": 3.837, "c": 20.352, "beta": 114.57}, "sites": [["Nb", "2a", 0, 0, 0], ["Nb", "4c", 0.0029, 0.9735, 0.269], ["Nb", "4c", 0.0992, 0.4772, 0.686], ["Nb", "4c", 0.1341, 0.9367, 0.1941], ["Nb", "4c", 0.1309, 0.9723, 0.9248], ["Nb", "4c", 0.1391, 0.9635, 0.4635], ["Nb", "4c", 0.2295, 0.468, 0.61], ["Nb", "4c", 0.2351, 0.4717, 0.8807], ["Mo", "2b", 0, 0.2198, 0.5], ["O", "2a", 0, 0.4807, 0], ["O", "4c", 0.0131, 0.4728, 0.7175], ["O", "4c", 0.0196, 0.4713, 0.5787], ["O", "4c", 0.0676, 0.966, 0.0992], ["O", "4c", 0.0686, 0.9689, 0.2388], ["O", "4c", 0.0682, 0.972, 0.8244], ["O", "4c", 0.0701, 0.9709, 0.5119], ["O", "4c", 0.0697, 0.9757, 0.9619], ["O", "4c", 0.0702, 0.9695, 0.3754], ["O", "4c", 0.0744, 0.9736, 0.6856], ["O", "4c", 0.1384, 0.4605, 0.2018], ["O", "4c", 0.1505, 0.4683, 0.4927], ["O", "4c", 0.1507, 0.4721, 0.9172], ["O", "4c", 0.1554, 0.4719, 0.6412], ["O", "4c", 0.1584, 0.4724, 0.78], ["O", "4c", 0.2056, 0.9718, 0.0218], ["O", "4c", 0.2055, 0.9678, 0.159], ["O", "4c", 0.2077, 0.9704, 0.4349], ["O", "4c", 0.2084, 0.9659, 0.2994], ["O", "4c", 0.2107, 0.9688, 0.583], ["O", "4c", 0.2128, 0.9718, 0.8849]], "relaxed_in": "r²SCAN", "starting_structure": "a guess, made by putting other elements into another crystal's structure, and relaxing or resizing it with learned potentials"}, "values": {"magnetic_order": "ferromagnetic", "kind_of_order_is_decided_in_this_method": false, "net_moment_μB_per_formula_unit": 1.0, "magnetisation_T": 0.015, "site_moments_μB": {"O1": 0.13, "O4": 0.12, "O6": 0.03, "O11": 0.05, "O13": 0.05, "O15": 0.03, "O16": 0.07, "O21": 0.06}, "spin_polarisation_at_fermi_level_percent": -71, "whole_band_gap_of_the_insulating_spin_eV": 2.51, "list_of_orders": [{"order": "parallel spins", "energy_meV_per_magnetic_atom": 0}, {"order": "no moments", "energy_meV_per_magnetic_atom": 8.4}]}, "ground_state": {"method": "r²SCAN", "program": "dft", "energy_above_hull_meV_per_atom": 23}, "notes_on_the_results": {"notes": ["By their coarse meshes of k-points, the list's energies can be several meV off.", "The polarisation is averaged over about 0.1 eV, and is negative since it favours the minority spin.", "The magnetic order is undecided, since a rougher run with opposed spins, which are slight within the atomic spheres, ended near or below parallel spins and wasn't followed up. The values are for the lowest of the other states.", "No state is clearly lower than this one, of those found from 13 collinear starts. The list's distances and energies, per magnetic atom, are from rougher runs with fewer k-points, on the structure relaxed from parallel spins. With the two compared states relaxed and with the full k-points, the best other state lies 7.7 meV per magnetic atom higher. One rougher run, whose opposed spins are slight within the atomic spheres, ended 0.1 meV per magnetic atom above parallel spins, and isn't counted among the other states. So their lead may be smaller. The atoms that count as magnetic here are 12% of the O.", "The ground state's Fermi level lies about 0.3 eV below a gap of about 2.1 eV, with 1 hole between them for every 57 atoms. A functional without exact exchange, or a high symmetry, can spread out a carrier that the real crystal traps. It is a half-metal, with its gap in the majority spin. The polarisation's average reaches an edge of that gap, so the polarisation isn't a half-metal's 100% in the other spin, and the crystal may only be near one."]}}